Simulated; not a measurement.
{"property": "wetting of a surface by a metal: the energies of its first pseudomorphic layers", "metal": "Cu", "substrate": "Nb(110)", "series": ["Whole layers on Nb(110), by the metal", "Whole layers of Cu, by the substrate"], "slab": "The slab was cut from the bulk crystal, and its lowest 2 atoms are held. Its cell has 8 atoms.", "method": "Plane-wave PAW DFT, with a dipole correction, a 17×15 k-mesh and 0.15 eV of Gaussian smearing, from which the energies are extrapolated to none. r²SCAN+rVV10 (cutoff 450 eV) chose the structures. PBEsol (420 eV), rev-vdW-DF2 (420 eV) and RPBE (420 eV) relaxed those again wherever they give a value, with no wider search. Each of these has its own lattice constant. In the DFT code each final energy had a search for lower electronic states with collinear spins, which doesn't try every magnetic order. There is no spin–orbit, zero-point or thermal term, and no vibrations were calculated. The free atom is in each method's lowest state, which needn't be the real atom's.", "search": "Each layer has one atom in the face's smallest cell. It was relaxed from each deep hollow of the best stack so far. Each method then relaxed the best again from a shifted start with no symmetry, while the other places may be saddles. The buried layer began as the first, with its atom and the substrate's top one swapped. The face's smallest cell allows nothing with a longer period, such as a slightly denser or looser layer, a dislocation, a ripple, or an alloy or antiferromagnetic order within a layer, any of which could lie lower. The clean face is unreconstructed too, which favours wetting where the real one reconstructs.", "definitions": "A layer's energy is the best stack's with it less the best without it, for each atom, over the unstrained bulk metal. If the first is negative, a whole layer is lower than large islands on this bare surface, so the metal wets it in equilibrium. If it's positive, this pseudomorphic layer alone doesn't wet.", "known_errors": "This method missed our own mark against measurements. In r²SCAN+rVV10 the first layer's sign gave the observed growth in 29 of 35 pairs, and wrongly said 'wets' in 1 and 'does not wet' in 5, while guessing that metals alone are wetted gets 29. Most of the latter misses are cobalt's. Real growth needn't be in equilibrium, and no nitride or carbide was among those pairs. On twelve of their own faces, metals' layers, which should be zero, were within 0.04 eV of it (about 1% of their cohesive energies). The smallest cell can hold a layer that isn't stable. Growing a stack layer by layer can miss a lower one. ", "layers'_energies_over_the_bulk_metal_eV": {"layer 1": {"r²SCAN+rVV10": -0.02, "PBEsol": -0.05, "rev-vdW-DF2": -0.13, "RPBE": -0.18}, "layer 2": {"r²SCAN+rVV10": 0.23, "PBEsol": 0.22, "rev-vdW-DF2": 0.17, "RPBE": 0.15}, "layer 3": {"r²SCAN+rVV10": 0.4, "PBEsol": 0.36, "rev-vdW-DF2": 0.31, "RPBE": 0.28}}, "agreement_on_the_sign": {"layer 1": "too close to tell, as a value is within 0.04 eV of zero", "layer 2": "all 4 methods agree", "layer 3": "all 4 methods agree"}, "first_layer's_change_of_the_surface_energy_J_per_m2": {"r²SCAN+rVV10": -0.04, "PBEsol": -0.1, "rev-vdW-DF2": -0.27, "RPBE": -0.38}, "first_layer's_binding_against_free_atoms_eV": {"r²SCAN+rVV10": 4.15, "PBEsol": 4.12, "rev-vdW-DF2": 3.73, "RPBE": 3.22}, "first_layer_buried_under_the_substrate's_top_layer_over_lying_on_it_eV": {"r²SCAN+rVV10": 0.76, "PBEsol": 0.75, "rev-vdW-DF2": 0.8, "RPBE": 0.85}, "free_atom's_unpaired_electrons": {"r²SCAN+rVV10": 1.0, "PBEsol": 1.0, "rev-vdW-DF2": 1.0, "RPBE": 1.0}, "bulk_metal_cohesive_energy_eV": {"r²SCAN+rVV10": 4.14, "PBEsol": 4.08, "rev-vdW-DF2": 3.6, "RPBE": 3.04}, "in_r²SCAN+rVV10": {"surface_cell_ang": [[2.852, 0.0], [1.902, 2.689]], "bulk_metal": "fcc, with a = 3.561 Å", "principal_strains_of_the_layers_percent": {"against its own fcc (111)": [30.8, 6.8], "against bcc (110) at the same volume per atom": [16.5, 16.5]}, "clean_slab": {"work_function_eV": 4.68}, "with 1 layer": {"neighbours_beneath_from_the_first_layer_up": ["2 Nb at 2.59 Å, and straight above Nb at a depth of 4.30 Å"], "bader_charges_from_the_first_layer_up_e": [-0.34], "Hirshfeld_moments_from_the_first_layer_up_muB": [0.0], "top_layer's_d_band_centre_within_-10_to_8_eV_of_the_Fermi_level_eV": -2.75, "work_function_eV": 3.84, "atoms_ang": ["Nb 0.000 0.000 2.000", "Nb 0.951 1.345 4.329", "Nb 0.000 0.001 6.651", "Nb 0.952 1.348 8.983", "Nb 0.002 0.006 11.302", "Nb 0.953 1.352 13.641", "Nb 0.003 0.008 15.958", "Nb 0.953 1.352 18.262", "Cu 1.904 2.697 20.259"]}, "with 2 layers": {"neighbours_beneath_from_the_first_layer_up": ["2 Nb at 2.64 Å, and straight above Nb at a depth of 4.38 Å", "2 Cu at 2.38 Å and 1 Cu at 2.51 Å"], "bader_charges_from_the_first_layer_up_e": [-0.3, -0.03], "Hirshfeld_moments_from_the_first_layer_up_muB": [0.0, 0.0], "top_layer's_d_band_centre_within_-10_to_8_eV_of_the_Fermi_level_eV": -2.17, "work_function_eV": 4.38, "atoms_ang": ["Nb 0.000 0.000 2.000", "Nb 0.951 1.345 4.329", "Nb 0.000 0.001 6.650", "Nb 0.952 1.346 8.982", "Nb 0.002 0.002 11.302", "Nb 0.952 1.345 13.632", "Nb 0.002 -0.001 15.952", "Nb 0.949 1.345 18.261", "Cu 1.896 2.692 20.328", "Cu 3.210 3.780 21.994"]}, "with 3 layers": {"neighbours_beneath_from_the_first_layer_up": ["2 Nb at 2.64 Å, and straight above Nb at a depth of 4.34 Å", "2 Cu at 2.44 Å and 1 Cu at 2.56 Å", "2 Cu at 2.38 Å and 1 Cu at 2.51 Å"], "top_layer's_other_places_over_this_one_eV": {"2 Cu at 2.38 Å and 1 Cu at 2.52 Å, and straight above Cu at a depth of 3.40 Å": 0.01}, "bader_charges_from_the_first_layer_up_e": [-0.3, 0.0, -0.01], "Hirshfeld_moments_from_the_first_layer_up_muB": [0.0, 0.0, 0.0], "top_layer's_d_band_centre_within_-10_to_8_eV_of_the_Fermi_level_eV": -2.09, "work_function_eV": 4.65, "atoms_ang": ["Nb 0.000 0.000 2.000", "Nb 0.951 1.345 4.329", "Nb 0.000 -0.002 6.651", "Nb 0.950 1.341 8.983", "Nb -0.002 -0.007 11.301", "Nb 0.948 1.336 13.636", "Nb -0.004 -0.008 15.954", "Nb 0.946 1.337 18.227", "Cu 1.892 2.685 20.296", "Cu 3.212 3.769 22.038", "Cu 4.528 4.856 23.700"]}, "with the buried layer": {"top_atoms_ang": ["Nb 0.945 1.337 13.631", "Nb -0.007 -0.008 15.910", "Cu 0.942 1.338 17.985", "Nb 1.888 2.686 20.008"]}}, "run_times": ["r²SCAN+rVV10 relaxation of a bulk metal in the DFT code, 2 runs (1 atoms): 8 to 10 s each on 8 vCPUs (AMD EPYC).", "r²SCAN+rVV10 relaxation of a clean slab (8 atoms): 112 s on 16 vCPUs (AMD EPYC).", "r²SCAN+rVV10 relaxation of whole layers, with the search for lower states, in the DFT code, 9 runs (9 to 11 atoms): 228 to 557 s each on 8 vCPUs (AMD EPYC, Intel Xeon).", "r²SCAN+rVV10 relaxation of whole layers from a shifted start, with no symmetry, in the DFT code, 4 runs (9 to 11 atoms): 51 to 149 s each on 8 vCPUs (AMD EPYC).", "PBEsol relaxation of a bulk metal in the DFT code, 2 runs (1 atoms): 7 to 8 s each on 8 vCPUs (AMD EPYC).", "PBEsol relaxation of a clean slab (8 atoms): 14 s on 16 vCPUs (AMD EPYC).", "PBEsol relaxation of whole layers, with the search for lower states, in the DFT code, 4 runs (9 to 11 atoms): 88 to 203 s each on 8 vCPUs (AMD EPYC).", "PBEsol relaxation of whole layers from a shifted start, with no symmetry, in the DFT code, 4 runs (9 to 11 atoms): 34 to 114 s each on 8 vCPUs (AMD EPYC).", "rev-vdW-DF2 relaxation of a bulk metal in the DFT code, 2 runs (1 atoms): 8 to 9 s each on 8 vCPUs (AMD EPYC).", "rev-vdW-DF2 relaxation of a clean slab (8 atoms): 19 s on 16 vCPUs (AMD EPYC).", "rev-vdW-DF2 relaxation of whole layers, with the search for lower states, in the DFT code, 4 runs (9 to 11 atoms): 90 to 238 s each on 8 vCPUs (AMD EPYC).", "rev-vdW-DF2 relaxation of whole layers from a shifted start, with no symmetry, in the DFT code, 4 runs (9 to 11 atoms): 43 to 67 s each on 8 vCPUs (AMD EPYC).", "RPBE relaxation of a bulk metal in the DFT code, 2 runs (1 atoms): 6 to 8 s each on 8 vCPUs (AMD EPYC).", "RPBE relaxation of a clean slab (8 atoms): 16 s on 16 vCPUs (AMD EPYC).", "RPBE relaxation of whole layers, with the search for lower states, in the DFT code, 4 runs (9 to 11 atoms): 96 to 244 s each on 8 vCPUs (AMD EPYC).", "RPBE relaxation of whole layers from a shifted start, with no symmetry, in the DFT code, 4 runs (9 to 11 atoms): 38 to 107 s each on 8 vCPUs (AMD EPYC).", "r²SCAN+rVV10 single point of a clean slab, with the search for lower states, in the DFT code (8 atoms): 85 s on 16 vCPUs (AMD EPYC).", "r²SCAN+rVV10 states of a free atom in the DFT code (1 atoms): 31 s on 8 vCPUs (AMD EPYC).", "PBEsol single point of a clean slab, with the search for lower states, in the DFT code (8 atoms): 44 s on 16 vCPUs (AMD EPYC).", "PBEsol states of a free atom in the DFT code (1 atoms): 11 s on 8 vCPUs (AMD EPYC).", "rev-vdW-DF2 single point of a clean slab, with the search for lower states, in the DFT code (8 atoms): 45 s on 16 vCPUs (AMD EPYC).", "rev-vdW-DF2 states of a free atom in the DFT code (1 atoms): 23 s on 8 vCPUs (AMD EPYC).", "RPBE single point of a clean slab, with the search for lower states, in the DFT code (8 atoms): 42 s on 16 vCPUs (AMD EPYC).", "RPBE states of a free atom in the DFT code (1 atoms): 11 s on 8 vCPUs (AMD EPYC)."]}